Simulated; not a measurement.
{"property": "how strain changes a point defect's energies", "host": "bixbyite In2O3", "formula": "In2O3", "defect": "Au on a site of In", "symbol": "Au_In", "method": "Plane-wave PAW DFT, in a supercell of 160 sites with one k-point away from Γ, Gaussian smearing of 0.01 eV and no symmetry, at 0 K and without vibrations, dispersion or spin–orbit coupling. Each charge starts from its own lowest site, structure and spin, which a search of many sites, rebonded shapes and random moves had found in r²SCAN and HSE06, without strain. HSE06 relaxed the atoms to 0.005 eV/Å without strain, and to 0.01 at each strain of the series. DD-r²SCAN and r²SCAN each moved the atoms again, without strain. Each method has its own lattice and elastic constants, and its cutoff's middle is 510 eV in HSE06, 570 eV in DD-r²SCAN and 570 eV in r²SCAN. DD-r²SCAN is a dielectric-dependent global hybrid on r²SCAN, whose 23.2% of exact exchange is the inverse of r²SCAN's optical permittivity. Each relaxed cell was searched for lower electronic states. A strained one starts from the unstrained structure and magnetic order, so another form may come lower under strain. Dipoles come from the stress less the perfect supercell's, averaged over the defect's own symmetry. Charged formation energies have Kumagai and Oba's correction, with r²SCAN's static permittivity and its slope in the strain. Their dipoles take the band edge's own slope, in place of the program's estimated offset.", "known_error": "Against measurements, and as a share of their mean size, HSE06 missed the volumes of 12 dopants in Si, Ge, GaAs and diamond by 20% on average, the pressure shifts of 16 levels in Si, Ge, GaAs and InP by 19%, and the traceless dipoles of 6 defects in Si and diamond by 26%, with every clear sign right. Most of those levels' shifts are largely the band's own. No other host was checked, and so no oxide or nitride.", "definitions": "Strain and stress are positive in tension. The conventional cell's a lies along x and its b in the plane of x and y, and tensors are listed as xx, yy, zz, yz, xz and xy. The elastic dipole is minus the formation energy's slope in the strain, with the atoms' chemical potentials fixed. The relaxation volume is that energy's slope in the pressure, where 1 Å³ is 6.24 meV/GPa. It's the crystal's change of volume at a fixed number of sites. An atom's listed neighbours are only its nearest, and may leave out bonds that are over about a tenth longer. A charged defect's values depend on where its electrons go, and have the Fermi level tied to the valence band's top unless they name the conduction band. Where a strain splits either edge, dipoles and slopes take its mean, while the series takes the highest valence state and the lowest conduction one. Under biaxial strain the crystal is a film on the named plane with a free face, and under uniaxial stress a bar along the named direction with free sides, both by linear elasticity. Slopes are for the printed orientation under each equivalent plane or direction. The series takes at each sign the one that lowers the energy most, as if the defect could turn. Each charge is oriented and turned by itself, so the difference of two charges' printed slopes needn't be a level's. The values hold only for the printed form and its copies under the host's symmetry. Any form on an unlike site or along an unlike bond wasn't strained, though it can lie close in energy and have slopes of the other sign.", "notes": [], "host_crystal": {"space_group": "Ia-3", "a_b_c_Å": {"HSE06": [10.139, 10.139, 10.139], "DD-r²SCAN": [10.079, 10.079, 10.079], "r²SCAN": [10.157, 10.157, 10.157]}, "volume_per_atom_Å3": {"HSE06": 13.03, "DD-r²SCAN": 12.8, "r²SCAN": 13.1}, "bulk_modulus_GPa": {"HSE06": 171, "DD-r²SCAN": 186, "r²SCAN": 169}, "elastic_constants_in_HSE06_GPa": {"C11": 260, "C12": 127, "C44": 67}, "band_gap_eV": {"HSE06": 2.64, "DD-r²SCAN": 3.67, "r²SCAN": 1.67}, "gap_under_pressure_meV_per_GPa": {"HSE06": 37.1, "DD-r²SCAN": 35.6, "r²SCAN": 33.7}, "dipole_to_add_per_unit_charge_for_the_conduction_band_in_HSE06_eV": [6.3, 6.3, 6.3, 0.0, 0.0, 0.0]}, "states": [{"charge": 2, "net_spin_μB": 0, "structure_in_HSE06": {"point_group_within_0.1_Å": "-3", "in_words": "One Au has 6 O at 2.00 Å, and lies on a site of In, which in the perfect crystal has 6 neighbours at a mean 2.18 Å.", "nearest_atoms_Å": ["Au 0.00 0.00 0.00", "O 0.86 1.27 1.29", "O -0.86 -1.27 -1.29", "O 1.29 0.86 -1.27", "O -1.29 -0.86 1.27", "O -1.27 1.29 -0.86", "O 1.27 -1.29 0.86"]}, "Bader_charges_and_volumes_in_HSE06": "Au +1.74 e and 12.5 Å³; the perfect host's In +1.97 e and 12.1 Å³; the perfect host's O -1.32 e and 13.6 Å³", "elastic_dipole_eV": {"HSE06": [-2.4, -2.4, -2.4, 1.2, -1.2, -1.2], "DD-r²SCAN": [-2.7, -2.7, -2.7, 1.0, -1.0, -1.0], "r²SCAN": [-1.5, -1.5, -1.5, 0.8, -0.8, -0.8]}, "relaxation_volume_Å3": {"HSE06": -2.3, "DD-r²SCAN": -2.3, "r²SCAN": -1.4}, "relaxation_volume_with_the_Fermi_level_at_the_conduction_band_Å3": {"HSE06": 9.6, "DD-r²SCAN": 9.1, "r²SCAN": 9.4}, "slopes_of_the_formation_energy": {"meV_per_%_of_biaxial_strain": {"(0 0 1), (0 1 0), (1 0 0)": {"HSE06": 25, "DD-r²SCAN": 27, "r²SCAN": 15}}, "meV_per_%_of_strain_under_uniaxial_stress": {"[1 1 0], [1 0 1], [0 1 -1]": {"HSE06": 24, "DD-r²SCAN": 23, "r²SCAN": 16}, "[1 -1 0], [1 0 -1], [0 1 1]": {"HSE06": -7, "DD-r²SCAN": -4, "r²SCAN": -5}}}}, {"charge": 0, "net_spin_μB": 0, "structure_in_HSE06": {"point_group_within_0.1_Å": "2", "in_words": "One Au has 4 O at 1.98 to 2.07 Å, and lies 0.20 Å from a site of In, which in the perfect crystal has 6 neighbours at a mean 2.19 Å. The host's other largest moves are O by 0.37 Å and O by 0.37 Å.", "nearest_atoms_Å": ["Au 0.00 0.00 0.00", "O 1.06 0.96 -1.36", "O -1.06 -0.96 -1.36", "O 1.06 1.23 1.29", "O -1.06 -1.23 1.29", "O 1.82 -1.53 1.16", "O -1.82 1.53 1.16"]}, "Bader_charges_and_volumes_in_HSE06": "Au +1.25 e and 16.9 Å³", "elastic_dipole_eV": {"HSE06": [1.1, 3.1, 4.1, 0.0, 0.0, -5.1], "DD-r²SCAN": [1.0, 3.2, 4.4, 0.0, 0.0, -5.0], "r²SCAN": [1.2, 3.1, 4.0, 0.0, 0.0, -4.5]}, "relaxation_volume_Å3": {"HSE06": 2.6, "DD-r²SCAN": 2.5, "r²SCAN": 2.6}, "slopes_of_the_formation_energy": {"meV_per_%_of_biaxial_strain": {"(0 0 1)": {"HSE06": -2, "DD-r²SCAN": 2, "r²SCAN": -2}, "(0 1 0)": {"HSE06": -21, "DD-r²SCAN": -22, "r²SCAN": -22}, "(1 0 0)": {"HSE06": -62, "DD-r²SCAN": -65, "r²SCAN": -59}}, "meV_per_%_of_strain_under_uniaxial_stress": {"[1 1 0]": {"HSE06": 67, "DD-r²SCAN": 66, "r²SCAN": 59}, "[1 -1 0]": {"HSE06": -68, "DD-r²SCAN": -65, "r²SCAN": -61}, "[1 0 -1], [1 0 1]": {"HSE06": -7, "DD-r²SCAN": -8, "r²SCAN": -7}, "[0 1 -1], [0 1 1]": {"HSE06": -21, "DD-r²SCAN": -22, "r²SCAN": -20}}}}], "levels": [{"transition": "(+2/0)", "notes": ["These charges' lowest forms are different centres, on unlike sites. So this level and its shifts hold only if the defect can move from one to the other."], "above_the_valence_band_eV": {"HSE06": 1.35, "DD-r²SCAN": 1.77, "r²SCAN": 0.81}, "growth_of_its_distance_from_the_valence_band_meV_per_GPa": {"HSE06": 15, "DD-r²SCAN": 15, "r²SCAN": 13}, "growth_of_its_distance_from_the_conduction_band_meV_per_GPa": {"HSE06": 22, "DD-r²SCAN": 21, "r²SCAN": 21}}], "agreement_of_the_methods": "Each of the defect's volumes and slopes has 3 methods. Of the 12 that aren't close to zero, they agree on every sign, and their range is a median 10% of the largest size. They agree on the order of the charges' volumes.", "series_in_HSE06": {"hydrostatic_pressure": {"volume_change_%": [-1.5, 0.0, 1.5], "pressure_GPa": [2.66, 0.0, -2.47], "band_gap_eV": [2.734, 2.637, 2.543], "charge_+2": {"change_in_formation_energy_meV": [-36, 0, 32], "the_same_at_the_conduction_band_meV": [157, 0, -157], "mean_distance_from_Au_to_its_6_nearest_O_Å": [1.998, 2.005, 2.011]}, "charge_0": {"change_in_formation_energy_meV": [41, 0, -42], "mean_distance_from_Au_to_its_4_nearest_O_Å": [2.018, 2.024, 2.029]}, "(+2/0)_between_different_centres_above_the_valence_band_eV": [1.385, 1.347, 1.31]}, "biaxial_strain_on_(0 0 1)_unless_another_is_named": {"strain_%": [-2.0, -1.0, 0.0, 1.0, 2.0], "stress_GPa": [-5.54, -2.7, 0.0, 2.56, 4.99], "volume_change_per_unit_strain": 1.02, "band_gap_eV": [2.72, 2.685, 2.637, 2.558, 2.467], "rise_of_the_valence_top_beyond_its_mean_slope_meV": [38, 15, 0, 13, 33], "charge_+2": {"change_in_formation_energy_meV": [20, 5, 0, 46, 102], "the_same_at_the_conduction_band_meV": [185, 100, 0, -113, -239], "mean_distance_from_Au_to_its_6_nearest_O_Å": [1.995, 2.0, 2.005, 2.009, 2.014]}, "charge_0": {"plane": ["(0 0 1)", "(0 0 1)", null, "(1 0 0)", "(1 0 0)"], "change_in_formation_energy_meV": [-1, 1, 0, -66, -142], "mean_distance_from_Au_to_its_4_nearest_O_Å": [2.015, 2.019, 2.024, 2.026, 2.028]}, "(+2/0)_between_different_centres_above_the_valence_band_eV": [1.337, 1.345, 1.347, 1.291, 1.225]}, "uniaxial_stress_along_[1 1 0]_unless_another_is_named": {"strain_%": [-1.0, 0.0, 1.0], "stress_GPa": [-1.81, 0.0, 1.74], "volume_change_per_unit_strain": 0.35, "band_gap_eV": [2.654, 2.637, 2.612], "rise_of_the_valence_top_beyond_its_mean_slope_meV": [5, 0, 3], "charge_+2": {"direction": ["[1 1 0]", null, "[1 -1 0]"], "change_in_formation_energy_meV": [-13, 0, -4], "the_same_at_the_conduction_band_meV": [20, 0, -55], "mean_distance_from_Au_to_its_6_nearest_O_Å": [2.003, 2.005, 2.006]}, "charge_0": {"direction": ["[1 1 0]", null, "[1 -1 0]"], "change_in_formation_energy_meV": [-65, 0, -70], "mean_distance_from_Au_to_its_4_nearest_O_Å": [2.019, 2.024, 2.022]}, "(+2/0)_between_different_centres_above_the_valence_band_eV": [1.321, 1.347, 1.314]}}, "run_times": ["HSE06 relaxation and search for lower states of the perfect supercell, in the DFT code (160 atoms): 33 s on one H200.", "HSE06 relaxation and search for lower states, in the DFT code, 2 runs (160 atoms): 35 to 41 s each on one H100.", "HSE06 relaxations and searches for lower states under strain of the perfect supercell, in the DFT code (160 atoms): 53 s on one H100.", "HSE06 relaxations and searches for lower states under strain of the perfect supercell, in the DFT code, 4 runs (160 atoms): 62 to 116 s each on one H200.", "HSE06 relaxations and searches for lower states under strain, in the DFT code, 2 runs (160 atoms): 221 to 297 s each on one H100.", "DD-r²SCAN relaxation and search for lower states of the perfect supercell, in the DFT code (160 atoms): 50 s on one H100.", "DD-r²SCAN relaxation and search for lower states, in the DFT code, 2 runs (160 atoms): 52 to 72 s each on one H100.", "r²SCAN relaxation and search for lower states of the perfect supercell, in the DFT code (160 atoms): 91 s on 16 vCPUs (AMD EPYC).", "r²SCAN relaxation and search for lower states, in the DFT code, 2 runs (160 atoms): 122 to 282 s each on 16 vCPUs (AMD EPYC, Intel Xeon)."]}